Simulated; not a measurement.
{"material": "amorphous Si₆₁Al₂₂Y₁₇ oxide", "family": "silicate, aluminate and oxynitride glasses", "design": {"Al": 22, "Mg": 0, "Sr": 0, "La": 0, "Y": 17, "Sc": 0, "Ta": 0, "Ti": 0, "nitrogen": 0}, "nominal_atomic_percent": {"Si": 21.75, "Al": 7.84, "Y": 6.06, "O": 64.35}, "method": "One small cell of this glass, which a learned potential quenched from the melt. r²SCAN in the DFT code relaxed the atoms without spin, in a cell whose volume the potential had set, and HSE06 was run on the result. A gap lies between a cell's highest filled and lowest empty levels at Γ, so tail and defect states count. The formation energy is from the elements' crystals and O₂ and N₂ molecules, with no correction. The quench is many orders of magnitude faster than any real melt's, and the glass has no hydrogen or pores, so a deposited film may be denser or lighter. This composition may crystallise or unmix when it is really melted.", "check_against_measurements": "None of these values has been checked against measurements.", "atoms_in_the_cell": {"Al": 6, "O": 51, "Si": 18, "Y": 4}, "shows_crystalline_order": false, "formation_energy_ev_per_atom": -3.054, "r2scan_gap_ev": 4.658, "hse06_gap_ev": 5.795, "relaxation": {"converged": true, "steps": 9, "energy_change_ev": -0.135, "largest_force_left_ev_per_angstrom": 0.022}, "structure_from_the_learned_potential": {"cubic_cell_side_angstrom": 10.334, "positions_angstrom": {"Al": [[7.583, 4.949, 1.086], [4.868, 0.071, 5.443], [5.933, 2.391, 7.214], [0.187, 0.142, 7.555], [2.216, 5.712, 10.21], [4.118, 0.672, 1.874]], "O": [[5.741, 8.913, 5.527], [1.995, 3.337, 7.779], [8.967, 3.835, 4.769], [9.538, 7.927, 2.254], [2.009, 7.183, 3.34], [8.313, 5.637, 6.729], [1.754, 9.918, 8.06], [5.377, 3.069, 3.014], [7.055, 8.363, 2.755], [3.157, 7.133, 10.074], [4.989, 7.082, 3.743], [6.39, 4.54, 10.145], [0.413, 2.744, 3.094], [3.59, 3.313, 4.92], [3.335, 1.495, 9.111], [8.616, 6.136, 0.407], [5.589, 1.058, 0.875], [7.25, 3.489, 6.933], [1.132, 5.48, 8.786], [0.758, 8.718, 5.113], [6.333, 5.732, 2.11], [4.366, 0.761, 3.785], [3.977, 0.326, 6.882], [9.032, 9.885, 3.906], [7.524, 7.504, 8.428], [6.223, 1.497, 8.63], [8.098, 1.873, 0.202], [2.65, 5.185, 1.697], [3.285, 4.157, 9.856], [9.96, 3.784, 7.181], [4.961, 6.285, 6.347], [7.416, 9.836, 9.741], [9.868, 1.158, 8.746], [0.279, 1.258, 0.988], [1.476, 6.349, 5.842], [0.312, 5.242, 3.251], [9.262, 9.182, 7.631], [10.316, 3.396, 9.82], [3.338, 8.146, 5.393], [0.819, 6.54, 0.963], [4.561, 3.513, 7.666], [0.115, 0.719, 5.902], [5.242, 7.802, 1.021], [1.162, 0.33, 3.376], [2.764, 1.861, 1.898], [3.401, 9.51, 1.343], [4.147, 9.315, 9.187], [9.59, 8.368, 9.983], [5.656, 1.758, 5.549], [8.55, 3.975, 2.15], [8.609, 7.433, 4.715]], "Si": [[8.342, 8.768, 8.97], [9.655, 7.265, 0.804], [8.523, 8.388, 3.449], [0.588, 4.0, 8.438], [6.771, 0.989, 10.057], [4.892, 7.565, 5.301], [4.708, 2.375, 4.267], [9.686, 1.884, 10.14], [0.169, 10.196, 4.56], [3.272, 0.033, 8.287], [8.624, 4.103, 6.316], [9.661, 3.922, 3.286], [1.207, 1.567, 2.299], [1.45, 5.997, 2.422], [1.922, 7.599, 4.891], [3.347, 3.031, 8.69], [5.904, 7.277, 2.402], [3.931, 8.448, 0.24]], "Y": [[3.134, 4.85, 6.249], [9.641, 7.283, 6.495], [4.703, 4.176, 1.344], [6.576, 5.614, 8.142]]}}, "structure_relaxed_by_dft": {"cubic_cell_side_angstrom": 10.334, "positions_angstrom": {"Al": [[7.615, 4.983, 1.112], [4.896, 0.067, 5.427], [5.889, 2.33, 7.196], [0.248, 0.152, 7.554], [2.183, 5.729, 10.23], [4.103, 0.64, 1.841]], "O": [[5.748, 8.893, 5.524], [1.965, 3.348, 7.822], [8.972, 3.778, 4.776], [9.567, 8.001, 2.315], [2.027, 7.166, 3.377], [8.244, 5.592, 6.668], [1.834, 9.932, 8.007], [5.372, 3.01, 2.89], [7.059, 8.4, 2.747], [3.174, 7.12, 10.05], [4.961, 7.129, 3.705], [6.424, 4.603, 10.151], [0.459, 2.763, 3.101], [3.64, 3.329, 4.829], [3.331, 1.509, 9.146], [8.608, 6.224, 0.496], [5.578, 0.936, 0.846], [7.225, 3.44, 6.948], [1.055, 5.472, 8.862], [0.708, 8.705, 5.132], [6.358, 5.748, 2.153], [4.371, 0.737, 3.766], [4.105, 0.413, 6.923], [8.996, 9.906, 3.987], [7.671, 7.45, 8.365], [6.209, 1.498, 8.64], [8.081, 1.8, 0.193], [2.602, 5.187, 1.698], [3.325, 4.188, 9.849], [9.911, 3.792, 7.224], [4.891, 6.287, 6.294], [7.379, 9.777, 9.664], [9.917, 1.148, 8.759], [0.249, 1.238, 1.021], [1.493, 6.363, 5.87], [0.273, 5.265, 3.269], [9.321, 9.188, 7.619], [10.265, 3.373, 9.859], [3.321, 8.233, 5.37], [0.824, 6.608, 0.993], [4.519, 3.48, 7.627], [0.157, 0.753, 5.908], [5.272, 7.77, 0.984], [1.141, 0.319, 3.388], [2.748, 1.815, 1.89], [3.393, 9.458, 1.352], [4.189, 9.316, 9.195], [9.615, 8.431, 10.012], [5.693, 1.764, 5.482], [8.565, 3.963, 2.15], [8.552, 7.415, 4.702]], "Si": [[8.406, 8.769, 8.949], [9.662, 7.343, 0.854], [8.51, 8.427, 3.48], [0.542, 3.987, 8.489], [6.754, 0.926, 10.042], [4.846, 7.587, 5.268], [4.752, 2.347, 4.188], [9.67, 1.841, 10.158], [0.153, 10.208, 4.585], [3.339, 0.052, 8.302], [8.587, 4.055, 6.315], [9.668, 3.907, 3.292], [1.198, 1.548, 2.304], [1.419, 6.017, 2.441], [1.9, 7.62, 4.922], [3.333, 3.039, 8.706], [5.926, 7.301, 2.394], [3.95, 8.436, 0.237]], "Y": [[3.124, 4.781, 6.208], [9.557, 7.273, 6.496], [4.715, 4.289, 1.35], [6.572, 5.625, 8.112]]}}, "run_times": ["a learned potential's quench at 7 K/ps in LAMMPS, 4 melts to a run, 4 runs (401 atoms): 3,207 to 3,321 s each on 4 vCPUs (AMD EPYC).", "a learned potential's quench of 6 small cells in LAMMPS (81 atoms): 237 s on 4 vCPUs (AMD EPYC).", "r²SCAN relaxation, 6 runs (79 to 81 atoms): 31 to 69 s each on 16 vCPUs (AMD EPYC, Intel Xeon).", "r²SCAN single point, 6 runs (79 to 81 atoms): 6 to 28 s each on 16 vCPUs (AMD EPYC, Intel Xeon).", "HSE06 single point, 6 runs (79 to 81 atoms): 25 to 60 s each on 16 vCPUs (AMD EPYC, Intel Xeon)."]}